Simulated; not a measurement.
{"property": "local vibrational modes of a defect", "host": "θ-Al₂O₃", "formula": "Al2O3", "defect": "N on a site of O paired with Si on a site of Al", "symbol": "N_O–Si_Al", "charge": "0", "space_group_of_the_host": "C2/m", "series": ["Local modes of N on a site of O paired with another defect, in θ-Al₂O₃", "Local modes of N_O–Si_Al in θ-Al₂O₃, by charge", "Local modes of N_O–Si_Al(0) across hosts"], "method": "Every value is calculated by DFT, and not measured, in the plane-wave PAW program VASP 6.6.1, and is in the meta-GGA r²SCAN unless it's under another method's name. The cell has 100 sites, on the lattice of r²SCAN in our DFT code, with one mean-value k-point, a cutoff of 500 eV and the PAW files Al, N_GW_new, O_GW_new and Si. Each run began with a rough one in PBEsol. The form and spin that it starts from were the lowest at this charge in HSE06, in a search of many sites, shapes and spins in our DFT code, on an earlier build, in which this charge is stable for some Fermi levels. That leaves out states whose carrier spreads into the host's bands. Such a search misses a lower form in about 4% of cases. r²SCAN relaxed that start, and moved each light atom (Si#2 and N#1) by ±0.02 Å along three axes. The other force constants began as the perfect supercell's in r²SCAN, with guessed springs for new bonds. Those that a local mode needs were then calculated, by further moves along it, until at least 95% of it lay along calculated moves. That analysis is by our own code. To compare methods, the screened hybrid HSE06 and the GGAs PBEsol and RPBE were each set to relax the defect in that cell, and to move it there along the highest of those modes, up to three (only the highest of a degenerate set), allowing for a small change in their shape. All keep that one lattice. Each method's own would change its values. There is no dispersion term, spin–orbit coupling, temperature or zero-point expansion of the lattice.", "lab_check": "For modes of heavier atoms, r²SCAN passed a check against 45 measured lines in semiconductors, with none in an oxide. It found no mode for one. Its harmonic values of the rest were 2.0% off on average and 9% at worst, and its changes between defects in one host were 8% off, with the right sign in 269 of the 270 that were over 3%. HSE06 was about 2% off, and PBEsol and RPBE 3 to 4% too low. Over both H and heavier atoms, 45 isotope shifts were 4.6% off. Most of the measured lines were read in abstracts, reviews and tables, and no mode in a gap of the host's bands was among them.", "known_error": "In 95 defects in oxides, nitrides and other crystals with wide gaps, a cell of about twice this size changed local modes by 0.5% on average and 2.6% at most, but for one that relaxed otherwise. A 2×2×2 k-mesh changed those of about 120 defects by 0.2% on average and 3% at most. Harder PAW files at 950 eV changed 115 defects' modes by 0.5% on average and 7% at most. Moving every atom changed three defects' by at most 0.2%. A mode near a band's edge can count as local in one cell and not in another, and one can be missed if it's weakly localised, above all in a gap, or if it lies mostly on a displaced neighbour. Under 1,000 cm⁻¹ HSE06's values, which come from its forces, are now and then rough. ", "definitions": "A local mode here lies outside the perfect crystal's phonon bands (over 1% above their top, or in a gap and 2.5% clear of them), and has at least 30% of its kinetic energy on the light atoms and their neighbours. The defect's other atoms may have modes of their own, which are given apart, and only where they were calculated and lie over 2% above the bands. The point group is that of the atoms within about 3 Å of the defect, to 0.05 Å. Modes that it makes degenerate are given as one, at their mean, since the cell's shape and its k-points can split them, and can lower the point group too. Wavenumbers are harmonic unless they're called anharmonic, and are for each element's commonest isotope. Whether a mode shows in infrared absorption or Raman scattering isn't calculated. A light atom's force constants and own wavenumbers are with every other atom held, along its three principal axes, and aren't lines of a spectrum. Its quartiles are those of the wavenumbers among which its kinetic energy along that axis is shared once all atoms move. Inside the host's bands these are rough, since they rest mostly on the perfect crystal's force constants, and are no sharp lines. A small v is a vacancy.", "structure_in_r²SCAN": {"shape": "One N lies on a 4-fold site of O, with 1 Si at 1.67 Å and 3 Al at 1.93 to 1.99 Å. One Si lies on a 4-fold site of Al, with 1 N at 1.67 Å and 3 O at 1.67 to 1.68 Å. Those two atoms are 1.67 Å apart.", "point_group": "Cs", "atoms_Å": {"N#1": "0.000 0.000 0.000", "Si#2": "1.214 -0.001 -1.152", "O#3": "0.869 -0.001 -2.790", "O#4": "2.153 -1.373 -0.953", "O#5": "2.153 1.372 -0.952", "Al#6": "-1.834 0.000 -0.594", "Al#7": "-0.190 1.421 1.373", "Al#8": "-0.190 -1.421 1.373"}, "largest_force_left_eV/Å": 0.005}, "electrons_in_r²SCAN": {"net_spin_μB": 0, "least_gap_within_one_spin_at_the_k_point_eV": 6.02, "energies_of_other_net_spins_above_it_unrelaxed_eV": {"2 μB": 6.17}}, "top_of_the_host's_phonon_bands_in_r²SCAN": "955 cm⁻¹, from the force constants of a perfect cell of 190 sites. Those lack the long-range field of the longest longitudinal optical waves, which may lie higher, or in a gap. Without that field a gap among the optical bands can also close, and a mode in it then isn't listed.", "local_modes": [{"r²SCAN_wavenumber_cm⁻¹": 1030, "degeneracy": 1, "lies": "8% above the host's phonon bands", "motion": "It's shared by N#1 and Si#2.", "shares_of_its_kinetic_energy": {"N#1": 0.62, "Si#2": 0.22}, "moves_for_a_longest_of_1": {"N#1": "-0.76 0.00 0.65", "Si#2": "0.29 0.00 -0.31", "O#3": "0.00 0.00 0.11"}, "changes_of_bonds_with_those_moves": {"N#1–Si#2": 1.42, "Si#2–O#3": -0.35, "Si#2–O#5": -0.14, "Si#2–O#4": -0.14, "N#1–Al#6": -0.53, "N#1–Al#7": -0.52, "N#1–Al#8": -0.52}, "isotopes_in_r²SCAN": [{"change": "³⁰Si in place of ²⁸Si at Si#2", "wavenumber_cm⁻¹": 1022, "shift_cm⁻¹": -7.5}, {"change": "¹⁵N in place of ¹⁴N at N#1", "wavenumber_cm⁻¹": 1009, "shift_cm⁻¹": -20.7}], "by_method_cm⁻¹": {"r²SCAN": 1030, "HSE06": 1031, "PBEsol": 1015, "RPBE": 1024}, "methods'_range_as_%_of_their_mean": 1.6}], "light_atoms_in_r²SCAN": [{"atom": "Si#2", "neighbours_Å": {"N#1": 1.674, "O#3": 1.674, "O#5": 1.675, "O#4": 1.675}, "principal_axes": [{"axis": "-0.61 0.00 0.79", "force_constant_eV/Å²": 46.3, "own_wavenumber_cm⁻¹": 671, "quartiles_cm⁻¹": [370, 520, 850]}, {"axis": "0.00 1.00 0.00", "force_constant_eV/Å²": 41.3, "own_wavenumber_cm⁻¹": 634, "quartiles_cm⁻¹": [350, 610, 820]}, {"axis": "0.79 0.00 0.61", "force_constant_eV/Å²": 34.4, "own_wavenumber_cm⁻¹": 578, "quartiles_cm⁻¹": [310, 470, 790]}]}, {"atom": "N#1", "neighbours_Å": {"Si#2": 1.674, "Al#6": 1.928, "Al#7": 1.985, "Al#8": 1.986}, "principal_axes": [{"axis": "-0.77 0.00 0.64", "force_constant_eV/Å²": 42.4, "own_wavenumber_cm⁻¹": 908, "quartiles_cm⁻¹": [820, 1030, 1030]}, {"axis": "0.64 0.00 0.77", "force_constant_eV/Å²": 19.3, "own_wavenumber_cm⁻¹": 612, "quartiles_cm⁻¹": [550, 630, 670]}, {"axis": "0.00 -1.00 0.00", "force_constant_eV/Å²": 16.4, "own_wavenumber_cm⁻¹": 565, "quartiles_cm⁻¹": [470, 560, 630]}]}], "bonds_by_method_Å": {"N#1–Si#2": {"r²SCAN": 1.674, "HSE06": 1.675, "PBEsol": 1.679, "RPBE": 1.677}}, "host_crystal": {"primitive_cell_Å": ["0.0000 2.9100 0.0000", "-1.3533 0.0000 5.4554", "5.9045 -1.4550 -0.0128"], "supercell_matrices": {"100 sites": [[-2, 1, 1], [-3, -1, -1], [0, -2, 0]]}}, "run_times": ["r²SCAN relaxation, force constants and local modes, in VASP, in the small cell (100 atoms): 1,470 s on 16 vCPUs (Intel Xeon).", "HSE06 relaxation and displacements, in VASP, in the small cell (100 atoms): 1,399 s on 32 vCPUs (AMD EPYC).", "PBEsol relaxation and displacements, in VASP, in the small cell (100 atoms): 312 s on 16 vCPUs (Intel Xeon).", "RPBE relaxation and displacements, in VASP, in the small cell (100 atoms): 352 s on 16 vCPUs (Intel Xeon).", "r²SCAN single point at another spin, in VASP, in the small cell (100 atoms): 278 s on 16 vCPUs (AMD EPYC)."]}